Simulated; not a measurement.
{"material": "Pbcn BiVO₄(010) on Pnma LaBO₃(101)", "family": "junctions of semiconductors and insulators", "design": {"substrate": "LaBO3", "film": "BiVO4 Pbcn", "fit": 1}, "method": "One abrupt interface between two stoichiometric slabs in vacuum, at 0 K, with the film strained to the substrate. Indices are on the axes of each space group's standard setting. Each crystal was relaxed beforehand in r²SCAN+rVV10 in VASP. The learned potential PET-MAD ranked its faces and endings, and with D3 chose the arrangement, and but for magnetic metals and some other magnets set the film's thinning and inner displacements and each slab's far face, which DFT holds as they are. r²SCAN+rVV10 in our DFT code (PAW, 480 eV, dipole correction) relaxed up to 6 Å on each side of the interface, and the same atoms of each slab alone, for up to three pairs of endings. The values are those of the pair with the highest work of separation less the cost of its two cuts, which is the potential's less what the bare slabs gain in DFT. Band edges are those of the unstrained bulk crystals in HSE06, plus any spin–orbit shift from r²SCAN in VASP, lined up by the atoms' potentials in each slab's middle, and followed to the interface along any field there.", "check_against_measurements": {"summary": "The valence offsets were compared with published measurements on 103 pairs, whatever face was measured, and the conduction offsets on 40, many of them derived from measured gaps. They were 0.91 and 0.93 eV off (root mean square). Half of the valence offsets were within 0.38 eV, but 19 missed by over 1 eV, and the worst by 3.9 eV. Sorted afterwards, those with a face that is said to be made neutral by a partly filled plane, or with a warning of a field, did no better than predicting no change, and those with a gap of over 6 eV were about 1.2 eV off. The work and the dipole are unchecked. About a fifth of the library was added after this comparison: most of its magnets, ordered alloys and semimetals, every crystal of over 24 atoms, and those with Pr, Nd or a noble gas.", "properties": {"valence offset": {"bar": "missed, with a mean error in a change of 0.92 eV, against a bar of 0.35 and 1.76 for predicting no change", "least_change_taken_as_resolved": "0.95 eV"}, "conduction offset": {"bar": "missed, with a mean error in a change of 0.70 eV, against a bar of 0.35 and 1.42 for predicting no change", "least_change_taken_as_resolved": "0.95 eV"}}}, "warnings": ["Nothing tests how far the two crystals would react in time, or whether this interface could be grown. Other faces, endings or oxygen contents can give very different values."], "caution": "Some of these results are doubtful; see the notes after them.", "substrate": {"formula": "LaBO3", "space_group": "Pnma", "lattice_lengths_A": [5.806, 5.108, 8.235], "face": "(101)", "cells_in_the_ending": 1, "outer_planes_before_relaxing": "O₂, LaB at 0.4 Å, LaO₂ at 0.9 Å, BO at 1.2 Å", "on_the_relaxed_bare_face": "each element's outermost atom lies at a depth of 0.0 Å for O, 0.3 Å for B and 0.5 Å for La", "hse06_gap_eV": 6.73, "r2scan_rvv10_gap_without_spin_orbit_coupling_eV": 5.33, "spin_orbit_coupling_included": true, "bare_ionisation_energy_eV": 6.79, "bare_electron_affinity_eV": 0.05}, "film": {"formula": "BiVO4", "space_group": "Pbcn", "lattice_lengths_A": [5.014, 11.925, 5.257], "face": "(010)", "cells_in_the_ending": 1, "outer_planes_before_relaxing": "O₂, BiV at 1.0 Å, O₂ at 1.9 Å, O₂ at 2.7 Å", "on_the_relaxed_bare_face": "each element's outermost atom lies at a depth of 0.0 Å for O, 1.0 Å for Bi and 1.0 Å for V", "note": "The lattice lengths are the unstrained crystal's, and the bare levels the strained film's.", "hse06_gap_eV": 3.55, "r2scan_rvv10_gap_without_spin_orbit_coupling_eV": 2.7, "spin_orbit_coupling_included": true, "bare_ionisation_energy_eV": 8.19, "bare_electron_affinity_eV": 4.64}, "fit": "2 cells of BiVO₄(010) on 1 of LaBO₃(101), with [001] along [010], in 51.5 Å² and 176 atoms; the film is strained by +0.5% and −2.8% in the plane and +0.9% along its normal", "values": {"valence_offset_eV": -0.2, "conduction_offset_eV": -3.38, "work_of_separation_J_per_m2": 0.96, "shortest_distance_across_A": 2.29, "interface_dipole_eV": 1.21, "alignment": "staggered (type II), with the lower conduction edge in BiVO₄ and the higher valence edge in LaBO₃"}, "standard_errors": {}, "definitions": {"valence_offset_eV": "The film's valence edge less the substrate's.", "conduction_offset_eV": "The film's conduction edge less the substrate's.", "work_of_separation_J_per_m2": "The energy to part the interface into two relaxed slabs, with the film still strained.", "shortest_distance_across_A": "The shortest distance between an atom of the substrate and one of the film.", "interface_dipole_eV": "How far joining raises the film's levels against the substrate's, from where a common vacuum level puts them."}, "search": ["the learned potential PET-MAD, with D3's dispersion, relaxed 32 placings, and has a work of separation of 1.01 J/m² for this one", "LaBO₃ ends, before relaxing and in one cell of its face, in O₂, LaB at 0.4 Å, LaO₂ at 0.9 Å, BO at 1.2 Å", "BiVO₄ ends, before relaxing and in one cell of its face, in O₂, BiV at 1.0 Å, O₂ at 1.9 Å, O₂ at 2.7 Å"], "other_endings": [], "bonding": "shortest distance across 2.29 Å (Bi–O, the film's atom first); contacts within 1.17 times their covalent radii and 0.7 Å of both atoms' shortest: Bi–O 1.9 per nm² at 2.29 Å, O–La 5.8 per nm² at 2.51–2.70 Å", "structure": {"cell_A": [[5.108, 0.0, 0.0], [0.0, 10.076, 0.0], [0.0, 0.0, 56.0]], "symbols": "O O La B O O La O B O O B O La O O B La O O O O La B O O La O B O O B O La O O B La O O O O La B O O La O B O O B O La O O B La O O O O La B O O La O B O O B O La O O B La O O O O Bi V O O O O V Bi O O O O Bi V O O O O V Bi O O O O Bi V O O O O V Bi O O O O Bi V O O O O V Bi O O O O Bi V O O O O V Bi O O O O Bi V O O O O V Bi O O O O Bi V O O O O V Bi O O O O Bi V O O O O V Bi O O", "substrate_atoms": 80, "positions_from_the_learned_potential_A": [[5.05, 9.9, 6.89], [2.61, 9.91, 6.89], [1.27, 1.94, 7.36], [3.83, 0.33, 7.23], [0.1, 4.09, 7.69], [2.45, 4.07, 7.72], [1.28, 8.26, 8.01], [3.84, 1.51, 7.99], [1.27, 4.73, 7.95], [3.83, 7.54, 8.56], [1.28, 5.94, 8.63], [3.83, 8.57, 9.46], [1.28, 1.77, 9.64], [3.83, 5.21, 9.38], [5.02, 9.14, 9.87], [2.65, 9.14, 9.87], [1.28, 2.99, 10.32], [3.83, 1.37, 10.41], [0.09, 3.54, 10.71], [2.46, 3.53, 10.72], [5.02, 6.49, 11.54], [2.64, 6.49, 11.54], [1.28, 8.62, 11.9], [3.83, 7.04, 11.97], [0.09, 0.85, 12.38], [2.46, 0.85, 12.38], [1.28, 4.75, 12.68], [3.83, 8.2, 12.69], [1.28, 1.44, 12.76], [3.83, 4.14, 13.38], [1.28, 2.51, 13.62], [3.83, 5.21, 14.23], [1.28, 8.52, 14.31], [3.83, 1.9, 14.32], [5.02, 5.8, 14.62], [2.64, 5.8, 14.62], [1.28, 9.69, 15.03], [3.83, 8.07, 15.12], [0.09, 0.17, 15.45], [2.46, 0.17, 15.45], [5.02, 3.14, 16.29], [2.64, 3.14, 16.29], [1.28, 5.31, 16.62], [3.83, 3.69, 16.71], [0.09, 7.59, 17.13], [2.46, 7.59, 17.13], [1.28, 1.41, 17.43], [3.83, 4.86, 17.43], [1.28, 8.17, 17.51], [3.83, 0.8, 18.12], [1.28, 9.24, 18.37], [3.83, 1.87, 18.98], [1.28, 5.18, 19.06], [3.83, 8.63, 19.06], [5.02, 2.45, 19.36], [2.64, 2.45, 19.36], [1.27, 6.34, 19.79], [3.83, 4.75, 19.93], [0.09, 6.9, 20.18], [2.46, 6.88, 20.22], [5.02, 9.84, 20.99], [2.65, 9.84, 21.0], [1.28, 1.95, 21.34], [3.84, 0.33, 21.39], [0.11, 4.31, 21.89], [2.48, 4.22, 22.0], [1.28, 8.14, 22.32], [3.84, 1.53, 22.04], [1.29, 4.83, 22.36], [3.89, 7.39, 22.99], [1.3, 5.85, 23.27], [3.86, 8.56, 23.72], [1.29, 1.77, 23.7], [3.81, 5.23, 23.93], [5.03, 9.22, 23.99], [2.67, 9.16, 24.01], [1.28, 2.88, 24.5], [3.86, 1.24, 24.42], [0.12, 3.56, 24.76], [2.45, 3.24, 25.13], [0.24, 4.52, 49.11], [2.47, 3.0, 49.11], [3.91, 1.26, 48.16], [1.36, 3.77, 48.15], [2.23, 5.06, 47.24], [0.48, 2.5, 47.22], [3.07, 2.46, 46.38], [4.76, 5.09, 46.38], [3.92, 3.77, 45.55], [1.36, 1.26, 45.39], [5.02, 3.06, 44.5], [2.82, 4.48, 44.5], [2.44, 2.01, 43.14], [0.28, 5.53, 43.14], [3.91, 3.77, 42.26], [1.36, 1.25, 42.07], [0.51, 2.52, 41.21], [2.21, 5.01, 41.22], [4.77, 5.01, 40.39], [3.06, 2.52, 40.4], [3.91, 1.25, 39.54], [1.36, 3.77, 39.35], [2.83, 5.53, 38.48], [5.0, 2.01, 38.48], [0.29, 4.48, 37.12], [2.43, 3.05, 37.11], [3.91, 1.25, 36.24], [1.36, 3.77, 36.03], [2.24, 5.05, 35.19], [0.47, 2.5, 35.18], [3.02, 2.5, 34.4], [4.8, 5.05, 34.39], [3.92, 3.77, 33.55], [1.36, 1.25, 33.34], [4.99, 3.05, 32.47], [2.84, 4.48, 32.47], [2.41, 2.01, 31.03], [0.22, 5.59, 31.07], [3.9, 3.85, 30.21], [1.28, 1.24, 30.06], [0.42, 2.51, 29.22], [2.19, 5.04, 29.15], [4.75, 5.15, 28.38], [3.11, 2.69, 28.22], [4.02, 1.26, 27.68], [1.49, 3.87, 27.21], [2.82, 5.57, 26.39], [0.1, 1.69, 26.59], [0.24, 9.56, 49.11], [2.47, 8.04, 49.11], [3.91, 6.3, 48.16], [1.36, 8.81, 48.15], [2.23, 0.02, 47.24], [0.48, 7.54, 47.22], [3.07, 7.5, 46.38], [4.76, 0.05, 46.38], [3.92, 8.81, 45.55], [1.36, 6.29, 45.39], [5.02, 8.09, 44.5], [2.82, 9.52, 44.5], [2.44, 7.05, 43.14], [0.28, 0.5, 43.14], [3.91, 8.8, 42.26], [1.36, 6.29, 42.07], [0.51, 7.56, 41.21], [2.21, 10.05, 41.22], [4.77, 10.05, 40.39], [3.06, 7.56, 40.4], [3.91, 6.29, 39.54], [1.36, 8.81, 39.35], [2.83, 0.5, 38.48], [5.0, 7.05, 38.48], [0.29, 9.52, 37.12], [2.43, 8.09, 37.11], [3.91, 6.29, 36.24], [1.36, 8.81, 36.03], [2.24, 0.01, 35.19], [0.47, 7.54, 35.18], [3.02, 7.54, 34.4], [4.8, 0.01, 34.39], [3.92, 8.81, 33.55], [1.36, 6.29, 33.34], [4.99, 8.09, 32.47], [2.84, 9.52, 32.47], [2.46, 6.98, 31.04], [0.26, 0.47, 31.17], [3.94, 8.81, 30.3], [1.33, 6.29, 30.01], [0.57, 7.65, 29.17], [2.28, 0.02, 29.19], [4.86, 10.07, 28.59], [3.14, 7.71, 28.19], [3.97, 6.35, 27.39], [1.43, 8.91, 27.45], [2.95, 0.47, 26.62], [5.09, 6.9, 26.31]], "relaxed_positions_A": [[5.05, 9.9, 6.89], [2.61, 9.91, 6.89], [1.27, 1.94, 7.36], [3.83, 0.33, 7.23], [0.1, 4.09, 7.69], [2.45, 4.07, 7.72], [1.28, 8.26, 8.01], [3.84, 1.51, 7.99], [1.27, 4.73, 7.95], [3.83, 7.54, 8.56], [1.28, 5.94, 8.63], [3.83, 8.57, 9.46], [1.28, 1.77, 9.64], [3.83, 5.21, 9.38], [5.02, 9.14, 9.87], [2.65, 9.14, 9.87], [1.28, 2.99, 10.32], [3.83, 1.37, 10.41], [0.09, 3.54, 10.71], [2.46, 3.53, 10.72], [5.02, 6.49, 11.54], [2.64, 6.49, 11.54], [1.28, 8.62, 11.9], [3.83, 7.04, 11.97], [0.09, 0.85, 12.38], [2.46, 0.85, 12.38], [1.28, 4.75, 12.68], [3.83, 8.2, 12.69], [1.28, 1.44, 12.76], [3.83, 4.14, 13.38], [1.28, 2.51, 13.62], [3.83, 5.21, 14.23], [1.28, 8.52, 14.31], [3.83, 1.9, 14.32], [5.02, 5.8, 14.62], [2.64, 5.8, 14.62], [1.28, 9.69, 15.03], [3.83, 8.07, 15.12], [0.09, 0.17, 15.45], [2.46, 0.17, 15.45], [5.02, 3.14, 16.29], [2.64, 3.14, 16.29], [1.28, 5.31, 16.62], [3.83, 3.69, 16.71], [0.09, 7.59, 17.13], [2.46, 7.59, 17.13], [1.28, 1.41, 17.43], [3.83, 4.86, 17.43], [1.28, 8.17, 17.51], [3.83, 0.8, 18.12], [1.28, 9.24, 18.37], [3.83, 1.87, 18.98], [1.28, 5.18, 19.06], [3.83, 8.63, 19.06], [5.02, 2.45, 19.36], [2.64, 2.45, 19.36], [1.28, 6.34, 19.8], [3.83, 4.75, 19.88], [0.09, 6.89, 20.21], [2.46, 6.87, 20.24], [5.02, 9.83, 21.03], [2.64, 9.83, 21.03], [1.28, 1.95, 21.32], [3.83, 0.32, 21.41], [0.1, 4.29, 21.9], [2.48, 4.21, 21.99], [1.29, 8.13, 22.32], [3.84, 1.53, 22.06], [1.29, 4.81, 22.35], [3.89, 7.4, 23.02], [1.3, 5.83, 23.26], [3.86, 8.55, 23.78], [1.28, 1.76, 23.72], [3.83, 5.22, 23.86], [5.03, 9.2, 24.08], [2.67, 9.15, 24.07], [1.28, 2.86, 24.52], [3.87, 1.22, 24.41], [0.14, 3.56, 24.8], [2.46, 3.21, 25.17], [0.22, 4.51, 49.1], [2.44, 3.0, 49.1], [3.88, 1.25, 48.15], [1.33, 3.76, 48.13], [2.21, 5.05, 47.23], [0.46, 2.49, 47.21], [3.04, 2.46, 46.37], [4.73, 5.08, 46.36], [3.89, 3.76, 45.53], [1.33, 1.25, 45.38], [4.99, 3.05, 44.49], [2.79, 4.47, 44.49], [2.41, 2.0, 43.12], [0.25, 5.53, 43.12], [3.88, 3.76, 42.25], [1.33, 1.24, 42.06], [0.48, 2.51, 41.2], [2.18, 5.01, 41.2], [4.74, 5.0, 40.38], [3.04, 2.51, 40.39], [3.89, 1.24, 39.52], [1.33, 3.76, 39.33], [2.8, 5.53, 38.46], [4.97, 2.0, 38.46], [0.26, 4.47, 37.1], [2.41, 3.04, 37.1], [3.88, 1.25, 36.23], [1.33, 3.76, 36.02], [2.21, 5.05, 35.18], [0.44, 2.49, 35.17], [3.0, 2.49, 34.39], [4.77, 5.04, 34.38], [3.89, 3.76, 33.54], [1.33, 1.24, 33.33], [4.96, 3.04, 32.45], [2.82, 4.47, 32.45], [2.37, 2.0, 31.03], [0.2, 5.59, 31.09], [3.88, 3.87, 30.17], [1.25, 1.23, 30.05], [0.39, 2.5, 29.22], [2.17, 5.06, 29.15], [4.72, 5.17, 28.42], [3.1, 2.71, 28.2], [4.03, 1.27, 27.68], [1.5, 3.88, 27.14], [2.87, 5.57, 26.36], [0.12, 1.68, 26.61], [0.22, 9.55, 49.1], [2.44, 8.03, 49.1], [3.88, 6.29, 48.15], [1.33, 8.8, 48.13], [2.21, 0.01, 47.23], [0.46, 7.53, 47.21], [3.04, 7.49, 46.37], [4.73, 0.04, 46.36], [3.89, 8.8, 45.53], [1.33, 6.29, 45.38], [4.99, 8.09, 44.49], [2.79, 9.51, 44.49], [2.41, 7.04, 43.12], [0.25, 0.49, 43.12], [3.88, 8.8, 42.25], [1.33, 6.28, 42.06], [0.48, 7.55, 41.2], [2.18, 10.05, 41.2], [4.74, 10.04, 40.38], [3.04, 7.55, 40.39], [3.89, 6.28, 39.52], [1.33, 8.8, 39.33], [2.8, 0.49, 38.46], [4.97, 7.04, 38.46], [0.26, 9.51, 37.1], [2.41, 8.08, 37.1], [3.88, 6.28, 36.23], [1.33, 8.8, 36.02], [2.21, 0.01, 35.18], [0.44, 7.53, 35.17], [3.0, 7.53, 34.39], [4.77, 0.01, 34.38], [3.89, 8.8, 33.54], [1.33, 6.28, 33.33], [4.96, 8.08, 32.45], [2.82, 9.51, 32.45], [2.43, 6.97, 31.06], [0.24, 0.46, 31.18], [3.92, 8.81, 30.26], [1.31, 6.29, 30.02], [0.57, 7.66, 29.17], [2.25, 0.02, 29.18], [4.85, 10.07, 28.6], [3.14, 7.73, 28.17], [3.99, 6.35, 27.39], [1.42, 8.91, 27.42], [2.97, 0.48, 26.63], [5.16, 6.9, 26.37]], "largest_force_eV_per_A": 0.052}, "notes_on_the_results": {"known_limit": "Pbcn BiVO₄'s gap here, which adds spin–orbit shifts from r²SCAN in VASP to HSE06's edges at a set of k-points, is probably wider than HSE06's own. "}, "run_times": ["structure search with the learned potential PET-MAD and D3 (176 atoms): 449 s on 16 vCPUs (AMD EPYC).", "r²SCAN+rVV10 potentials and edges of a bulk crystal in our DFT code, 2 runs (20 to 24 atoms): 9 s each on 16 vCPUs (AMD EPYC).", "HSE06 band edges of a bulk crystal in our DFT code (20 atoms): 14 s on 16 vCPUs (AMD EPYC).", "HSE06 band edges of a bulk crystal in our DFT code (24 atoms): 12 s on 60 vCPUs (AMD EPYC).", "r²SCAN+rVV10 relaxation of a slab in our DFT code, 3 runs (80 to 176 atoms): 99 to 888 s each on 16 vCPUs (Intel Xeon).", "r²SCAN+rVV10 single point of a slab in our DFT code, 3 runs (80 to 176 atoms): 41 to 195 s each on 16 vCPUs (Intel Xeon)."]}